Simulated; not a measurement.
{"formula": "Ti4BTe2", "space_group": "I4/m", "property": "Bader charges", "method": {"name": "r²SCAN, with Bader's analysis of the density", "program": "our DFT code", "known_error": "In our tests on over 100 crystals, our DFT code's and VASP's mean charges of an element differed by 0.01 e in the median, and by about 0.3 e at most, in perchlorates, where our DFT code's match a calculation with all the electrons."}, "notes": ["Sites are numbered by element in the order of the structure's list, and are given only where an element's atoms differ by 0.05 e or more.", "A Bader charge is not an oxidation state: in a salt it's usually smaller, and in an alloy it also counts how the atoms share the space.", "Our own script averages the atoms' charges, and gives any maximum of the density on a bond between two like atoms of a non-metal or metalloid to those atoms.", "Electrons between the atoms, as in an electride, count as an atom's unless the density has a maximum there.", "The values leave out spin–orbit coupling.", "The remaining notes are on the crystal's structure and ground state.", "r²SCAN can give a metal moments that are too large, or that the real one lacks, and can choose the wrong order."], "values": {"mean_charges_e": {"Ti": 1.05, "B": -1.71, "Te": -1.24}, "charges_of_unlike_sites_e": {"Ti1": 1.0, "Ti2": 1.09}, "mean_basin_volumes_Å3": {"Ti": 11.7, "B": 12.9, "Te": 32.4}}, "structure": {"cell": {"a": 10.196, "c": 4.788}, "sites": [["Ti", "8h", 0.0717, 0.1781, 0], ["Ti", "8h", 0.3071, 0.419, 0], ["B", "4e", 0, 0, 0.3075], ["Te", "8h", 0.1454, 0.6451, 0]], "relaxed_in": "r²SCAN", "starting_structure": "a guess, made by putting other elements into another crystal's structure, and relaxing or resizing it with learned potentials"}, "ground_state": {"method": "r²SCAN", "program": "our DFT code", "energy_above_hull_meV_per_atom": 51, "magnetic_order": "antiferromagnetic"}, "run_times": {"this_property": ["Our DFT code, r²SCAN single point with Bader charges (28 atoms, 192 k-points, spin-polarised): 2.6 min on 16 vCPUs (AMD EPYC)."]}}